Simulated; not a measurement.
{"material": "Immm CsO(010) on F-43m GaSb(111)A", "family": "junctions of semiconductors and insulators", "design": {"substrate": "GaSb", "film": "CsO", "fit": 1}, "method": "One abrupt interface between two stoichiometric slabs in vacuum, at 0 K, with the film strained to the substrate. Indices are on the axes of each space group's standard setting. Each crystal was relaxed beforehand in r²SCAN+rVV10 in VASP. The learned potential PET-MAD ranked its faces and endings, and with D3 chose the arrangement, and but for magnetic metals and some other magnets set the film's thinning and inner displacements and each slab's far face, which DFT holds as they are. r²SCAN+rVV10 in our DFT code (PAW, 480 eV, dipole correction) relaxed up to 6 Å on each side of the interface, and the same atoms of each slab alone, for up to three pairs of endings. The values are those of the pair with the highest work of separation less the cost of its two cuts, which is the potential's less what the bare slabs gain in DFT. Band edges are those of the unstrained bulk crystals in HSE06, plus any spin–orbit shift from r²SCAN in VASP, lined up by the atoms' potentials in each slab's middle, and followed to the interface along any field there.", "check_against_measurements": {"summary": "The valence offsets were compared with published measurements on 103 pairs, whatever face was measured, and the conduction offsets on 40, many of them derived from measured gaps. They were 0.91 and 0.93 eV off (root mean square). Half of the valence offsets were within 0.38 eV, but 19 missed by over 1 eV, and the worst by 3.9 eV. Sorted afterwards, those with a face that is said to be made neutral by a partly filled plane, or with a warning of a field, did no better than predicting no change, and those with a gap of over 6 eV were about 1.2 eV off. The work and the dipole are unchecked. About a fifth of the library was added after this comparison: most of its magnets, ordered alloys and semimetals, every crystal of over 24 atoms, and those with Pr, Nd or a noble gas.", "properties": {"valence offset": {"bar": "missed, with a mean error in a change of 0.92 eV, against a bar of 0.35 and 1.76 for predicting no change", "least_change_taken_as_resolved": "0.95 eV"}, "conduction offset": {"bar": "missed, with a mean error in a change of 0.70 eV, against a bar of 0.35 and 1.42 for predicting no change", "least_change_taken_as_resolved": "0.95 eV"}}}, "known_limit": "Our DFT code often warns that a k-mesh, which is shifted off Γ, lacks the crystal's symmetry. For 107 bulk crystals with that warning, the HSE06 gaps were within 0.1 eV of VASP's. Its effect on the slabs is untested.", "warnings": ["Nothing tests how far the two crystals would react in time, or whether this interface could be grown. Other faces, endings or oxygen contents can give very different values."], "caution": "Some of these results are doubtful; see the notes after them.", "substrate": {"formula": "GaSb", "space_group": "F-43m", "lattice_lengths_A": [6.11, 6.11, 6.11], "face": "(111)A", "cells_in_the_ending": 4, "outer_planes_before_relaxing": "Ga₃, Sb₄ at 0.9 Å", "on_the_relaxed_bare_face": "each element's outermost atom lies at a depth of 0.0 Å for Ga and 0.0 Å for Sb", "hse06_gap_eV": 0.61, "r2scan_rvv10_gap_without_spin_orbit_coupling_eV": 0.49, "spin_orbit_coupling_included": true, "bare_ionisation_energy_eV": 4.17, "bare_electron_affinity_eV": 3.56}, "film": {"formula": "CsO", "space_group": "Immm", "lattice_lengths_A": [4.281, 6.384, 7.485], "face": "(010)", "cells_in_the_ending": 1, "outer_planes_before_relaxing": "O, Cs₂ at 0.8 Å, O at 1.5 Å", "on_the_relaxed_bare_face": "each element's outermost atom lies at a depth of 0.0 Å for O and 0.6 Å for Cs", "note": "The lattice lengths are the unstrained crystal's, and the bare levels the strained film's.", "hse06_gap_eV": 3.23, "r2scan_rvv10_gap_without_spin_orbit_coupling_eV": 2.08, "spin_orbit_coupling_included": true, "bare_ionisation_energy_eV": 3.26, "bare_electron_affinity_eV": 0.03}, "fit": "2 cells of CsO(010) on 4 of GaSb(111)A, with [10-1] along [10-1], in 64.7 Å² and 104 atoms; the film is strained by +0.9% and +0.0% in the plane and −0.2% along its normal", "values": {"valence_offset_eV": -1.53, "conduction_offset_eV": 1.08, "work_of_separation_J_per_m2": 0.71, "shortest_distance_across_A": 2.04, "interface_dipole_eV": -2.45, "alignment": "straddling (type I), with the lower conduction edge in GaSb and the higher valence edge in GaSb"}, "standard_errors": {}, "definitions": {"valence_offset_eV": "The film's valence edge less the substrate's.", "conduction_offset_eV": "The film's conduction edge less the substrate's.", "work_of_separation_J_per_m2": "The energy to part the interface into two relaxed slabs, with the film still strained.", "shortest_distance_across_A": "The shortest distance between an atom of the substrate and one of the film.", "interface_dipole_eV": "How far joining raises the film's levels against the substrate's, from where a common vacuum level puts them."}, "search": ["the learned potential PET-MAD, with D3's dispersion, relaxed 32 placings of 2 pairs of endings, and has a work of separation of 0.72 J/m² for this one", "GaSb(111)A is made neutral by a partly filled outer plane, and ends, before relaxing and in 4 cells of its face, in Ga₃, Sb₄ at 0.9 Å", "CsO ends, before relaxing and in one cell of its face, in O, Cs₂ at 0.8 Å, O at 1.5 Å"], "other_endings": ["in the same DFT with GaSb ending in Sb, Ga₄ at 2.6 Å, which ranks 0.37 J/m² behind: valence offset −0.46 eV, conduction offset +2.16 eV, dipole −1.83 eV and work of separation 0.47 J/m², with a bare ionisation energy of 4.64 eV for GaSb and O–Sb nearest across (its joined cell's furthest atom, of Sb, moved 2.33 Å; less sure, for a field in a slab, a rearranged joined cell and a rearranged bare slab)"], "bonding": "shortest distance across 2.04 Å (O–Ga, the film's atom first); contacts within 1.17 times their covalent radii and 0.7 Å of both atoms' shortest: O–Ga 3.1 per nm² at 2.04 Å, Cs–Sb 9.3 per nm² at 3.51–4.10 Å, Cs–Ga 3.1 per nm² at 3.68–3.81 Å", "structure": {"cell_A": [[8.64, 0.0, 0.0], [-4.32, 7.483, 0.0], [0.0, 0.0, 56.0]], "symbols": "Ga Sb Sb Sb Sb Ga Ga Ga Ga Sb Sb Sb Sb Ga Ga Ga Ga Sb Sb Sb Sb Ga Ga Ga Ga Sb Sb Sb Sb Ga Ga Ga Ga Sb Sb Sb Sb Ga Ga Ga Ga Sb Sb Sb Sb Ga Ga Ga Ga Sb Sb Sb Sb Ga Ga Ga O Cs Cs O O Cs Cs O O Cs Cs O O Cs Cs O O Cs Cs O O Cs Cs O O Cs Cs O O Cs Cs O O Cs Cs O O Cs Cs O O Cs Cs O O Cs Cs O", "substrate_atoms": 56, "positions_from_the_learned_potential_A": [[6.5, 1.23, 6.82], [2.17, 6.34, 8.21], [4.43, 2.43, 8.2], [-2.15, 6.23, 7.94], [-0.08, 2.44, 8.21], [-4.19, 7.41, 9.13], [-2.15, 3.88, 9.13], [-0.11, 7.41, 9.13], [2.17, 3.74, 8.78], [-4.31, 7.48, 11.77], [-2.16, 3.75, 11.77], [-0.01, 7.48, 11.76], [2.16, 3.74, 11.59], [2.16, 1.25, 12.6], [-0.0, 4.99, 12.6], [6.48, 1.25, 12.6], [4.32, 4.99, 12.6], [2.16, 1.25, 15.25], [-0.0, 4.99, 15.25], [6.48, 1.25, 15.25], [4.32, 4.99, 15.25], [4.32, 2.49, 16.13], [2.16, 6.24, 16.13], [0.0, 2.49, 16.13], [-2.16, 6.24, 16.13], [4.32, 2.49, 18.77], [2.16, 6.24, 18.77], [0.0, 2.49, 18.77], [-2.16, 6.24, 18.77], [-2.16, 3.74, 19.66], [-0.0, 0.0, 19.66], [2.16, 3.74, 19.66], [4.32, 0.0, 19.66], [-2.16, 3.74, 22.3], [-0.0, 0.0, 22.3], [2.16, 3.74, 22.3], [4.32, 0.0, 22.3], [-0.0, 4.99, 23.18], [2.16, 1.25, 23.18], [4.32, 4.99, 23.18], [6.48, 1.25, 23.18], [-0.05, 4.97, 25.86], [2.13, 1.24, 25.82], [4.31, 5.01, 25.81], [6.49, 1.23, 25.81], [2.11, 6.22, 26.68], [4.31, 2.49, 26.57], [-2.18, 6.25, 26.8], [-0.01, 2.48, 26.81], [2.48, 6.44, 29.24], [4.35, 2.52, 29.19], [-2.32, 6.41, 29.5], [0.07, 2.27, 29.51], [-2.0, 3.83, 29.38], [0.16, 7.41, 30.0], [2.18, 3.93, 30.0], [0.52, 0.11, 49.18], [4.37, 4.84, 48.64], [0.98, 2.87, 48.63], [0.5, 0.11, 47.67], [2.67, 3.86, 46.16], [2.16, 1.07, 45.37], [5.34, 2.9, 45.38], [2.67, 3.86, 44.65], [-1.65, 3.86, 42.97], [4.32, 4.83, 42.22], [1.04, 2.89, 42.22], [-1.65, 3.86, 41.46], [2.67, 3.86, 39.79], [2.16, 1.09, 39.03], [5.36, 2.89, 39.03], [2.67, 3.86, 38.28], [-1.66, 3.86, 36.58], [4.31, 4.81, 35.86], [1.0, 2.92, 35.81], [-1.7, 3.84, 35.08], [2.45, 3.9, 33.31], [2.07, 1.16, 32.52], [5.44, 2.81, 32.69], [2.92, 3.81, 31.89], [-1.64, 3.86, 49.18], [6.53, 1.1, 48.64], [-1.18, 6.61, 48.63], [-1.66, 3.85, 47.67], [4.83, 0.12, 46.16], [0.0, 4.81, 45.37], [3.18, 6.64, 45.38], [4.83, 0.12, 44.65], [0.51, 0.12, 42.97], [6.48, 1.09, 42.22], [-1.12, 6.63, 42.22], [0.51, 0.12, 41.46], [4.83, 0.12, 39.79], [-0.0, 4.83, 39.03], [3.2, 6.63, 39.03], [4.83, 0.12, 38.28], [0.51, 0.13, 36.59], [6.48, 1.05, 35.87], [-1.15, 6.66, 35.8], [0.48, 0.12, 35.09], [4.58, 0.1, 33.32], [-0.1, 4.86, 32.53], [3.37, 6.59, 32.63], [5.12, 0.05, 31.92]], "relaxed_positions_A": [[6.5, 1.23, 6.82], [2.17, 6.34, 8.21], [4.43, 2.43, 8.2], [-2.15, 6.23, 7.94], [-0.08, 2.44, 8.21], [-4.19, 7.41, 9.13], [-2.15, 3.88, 9.13], [-0.11, 7.41, 9.13], [2.17, 3.74, 8.78], [-4.31, 7.48, 11.77], [-2.16, 3.75, 11.77], [-0.01, 7.48, 11.76], [2.16, 3.74, 11.59], [2.16, 1.25, 12.6], [0.0, 4.99, 12.6], [6.48, 1.25, 12.6], [4.32, 4.99, 12.6], [2.16, 1.25, 15.25], [0.0, 4.99, 15.25], [6.48, 1.25, 15.25], [4.32, 4.99, 15.25], [4.32, 2.49, 16.13], [2.16, 6.24, 16.13], [0.0, 2.49, 16.13], [-2.16, 6.24, 16.13], [4.32, 2.49, 18.77], [2.16, 6.24, 18.77], [0.0, 2.49, 18.77], [-2.16, 6.24, 18.77], [-2.16, 3.74, 19.66], [0.0, 0.0, 19.66], [2.16, 3.74, 19.66], [4.32, 0.0, 19.66], [-2.16, 3.74, 22.3], [0.0, 0.0, 22.3], [2.16, 3.74, 22.3], [4.32, 0.0, 22.3], [0.0, 4.99, 23.18], [2.16, 1.25, 23.18], [4.32, 4.99, 23.18], [6.48, 1.25, 23.18], [-0.07, 4.95, 25.85], [2.11, 1.23, 25.83], [4.29, 5.0, 25.81], [6.49, 1.21, 25.82], [2.09, 6.18, 26.69], [4.3, 2.47, 26.58], [-2.21, 6.24, 26.82], [-0.02, 2.47, 26.82], [2.46, 6.43, 29.25], [4.36, 2.52, 29.2], [-2.38, 6.46, 29.53], [0.1, 2.3, 29.53], [-1.98, 3.87, 29.38], [0.14, 7.4, 30.01], [2.21, 3.92, 30.0], [0.52, 0.14, 49.13], [4.37, 4.86, 48.59], [0.99, 2.89, 48.58], [0.51, 0.13, 47.62], [2.68, 3.88, 46.11], [2.17, 1.1, 45.32], [5.35, 2.93, 45.33], [2.68, 3.88, 44.6], [-1.64, 3.88, 42.92], [4.32, 4.85, 42.17], [1.04, 2.91, 42.17], [-1.64, 3.88, 41.41], [2.68, 3.88, 39.73], [2.16, 1.11, 38.98], [5.36, 2.91, 38.98], [2.68, 3.88, 38.23], [-1.64, 3.88, 36.56], [4.32, 4.83, 35.83], [1.02, 2.95, 35.77], [-1.69, 3.85, 35.07], [2.47, 3.89, 33.32], [2.12, 1.17, 32.53], [5.45, 2.83, 32.7], [2.95, 3.88, 31.91], [-1.64, 3.88, 49.13], [6.53, 1.12, 48.59], [-1.17, 6.63, 48.58], [-1.65, 3.87, 47.62], [4.84, 0.14, 46.11], [0.01, 4.84, 45.32], [3.19, 6.67, 45.33], [4.84, 0.14, 44.6], [0.52, 0.14, 42.92], [6.48, 1.11, 42.17], [-1.12, 6.66, 42.17], [0.52, 0.14, 41.41], [4.84, 0.14, 39.73], [0.0, 4.85, 38.98], [3.2, 6.66, 38.98], [4.84, 0.14, 38.23], [0.54, 0.16, 36.57], [6.49, 1.06, 35.84], [-1.13, 6.67, 35.77], [0.5, 0.13, 35.08], [4.61, 0.08, 33.34], [-0.07, 4.87, 32.52], [3.37, 6.63, 32.64], [5.11, 0.11, 31.93]], "largest_force_eV_per_A": 0.025}, "notes_on_the_results": {"warnings": ["The slab of GaSb carries a field, by which its levels are put 0.14 eV lower at the interface than in its middle. The values are less sure for that.", "Alone, the slab of GaSb has states deep in its gap, as a face that isn't fully reconstructed does. Its bare levels, the dipole and the work may therefore be far from a real surface's, and so may the line-up where the crystals hardly bond."]}, "run_times": ["structure search with the learned potential PET-MAD and D3 (104 atoms): 299 s on 16 vCPUs (AMD EPYC).", "r²SCAN+rVV10 potentials and edges of a bulk crystal in our DFT code, 2 runs (2 to 4 atoms): 4 to 12 s each on 16 vCPUs (AMD EPYC).", "HSE06 band edges of a bulk crystal in our DFT code, 2 runs (2 to 4 atoms): 8 s each on 16 vCPUs (AMD EPYC).", "r²SCAN+rVV10 relaxation of a slab in our DFT code, 5 runs (48 to 104 atoms): 57 to 550 s each on 16 vCPUs (AMD EPYC, Intel Xeon).", "r²SCAN+rVV10 single point of a slab in our DFT code, 5 runs (48 to 104 atoms): 41 to 372 s each on 16 vCPUs (AMD EPYC, Intel Xeon)."]}